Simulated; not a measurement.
{"formula": "Ba4Bi2O9", "space_group": "P-1", "property": "pair of antisites", "of": {"defect": "Ba and Bi on each other's sites", "charge": 0}, "method": {"name": "r²SCAN supercell, relaxed in a fixed cell", "program": "dft", "known_error": "It wasn't checked against measurement; in our tests larger cells changed it by up to 0.52 eV, and may change it by more where the two atoms aren't neighbours or leave their sites."}, "notes": ["Only the neutral defect was calculated, though in a crystal with a gap a charged one may cost less.", "An element's sites are numbered in the order in which the structure lists them.", "The values leave out spin–orbit coupling.", "The remaining notes are on the crystal's structure and ground state.", "The gap in r²SCAN is typically 20 to 30% too narrow, by our tests."], "caution": "Some of these results are doubtful; see the notes after them.", "structure": {"cell": {"a": 6.242, "b": 8.797, "c": 11.012, "alpha": 113.94, "beta": 105.86, "gamma": 90.93}, "sites": [["Ba", "2i", 0.151, 0.3879, 0.3097], ["Ba", "2i", 0.1507, 0.9104, 0.3111], ["Ba", "2i", 0.3263, 0.3265, 0.6594], ["Ba", "2i", 0.4948, 0.7435, 0.9952], ["Bi", "1a", 0, 0, 0], ["Bi", "1c", 0, 0.5, 0], ["Bi", "2i", 0.3484, 0.8445, 0.6771], ["O", "2i", 0.0547, 0.7604, 1.0048], ["O", "2i", 0.0675, 0.8115, 0.5141], ["O", "2i", 0.1261, 0.9347, 0.8263], ["O", "2i", 0.2238, 0.425, 0.8883], ["O", "2i", 0.2553, 0.5732, 0.1871], ["O", "2i", 0.2858, 0.6229, 0.687], ["O", "2i", 0.3267, 0.112, 0.1364], ["O", "2i", 0.4318, 0.2324, 0.4375], ["O", "2i", 0.4349, 0.0906, 0.7291]], "relaxed_in": "r²SCAN", "starting_structure": "a guess, made by putting other elements into another crystal's structure, and relaxing or resizing it with learned potentials"}, "values": {"energy_to_exchange_two_nearby_atoms_eV": null}, "ground_state": {"method": "r²SCAN", "program": "dft", "energy_above_hull_meV_per_atom": 0, "magnetic_order": "none"}, "notes_on_the_results": {"notes": ["Those differ slightly, which adds to the error of any difference between the runs, and can by itself fail a check.", "Its energy isn't settled. Of the 13 atoms over 5.0 Å away, it moves 5 by more than the 0.5 Å that is allowed. The largest such move is O's 0.84 Å, so the supercell may be too small for it, or the crystal unstable. The crystal itself has a lower form, into which the defect lets it relax. With both atoms back on their own sites, the supercell of 60 atoms relaxes to 4 meV per atom under the crystal, or 0.24 eV in all. There O has moved furthest, by 1.09 Å, and to within 0.1 Å the space group is P-1. In a supercell of 60 atoms that repeats every 10.7 Å, the calculation gave −0.32 eV for the exchange of Ba3–Bi1 (6.26 Å). The swap is set against the supercell relaxed without it, which lies 0.24 eV under the undistorted crystal. A lone swap's energy in this crystal may be very different, so nothing here counts as a value. A learned potential (PET-OMat) finds the crystal itself ready to distort, as DFT does, so DFT started from the undistorted crystal. Other minima weren't looked for, and one may be lower."]}, "run_times": {"this_property": ["The learned potential PET-OMat, relaxations of a supercell with an antisite pair (60 atoms, 25 defect positions): 54 s on 16 vCPUs (Intel Xeon).", "r²SCAN relaxation in a fixed cell, 37 runs (60 atoms, 8 k-points): from 53 s (11 steps) to 5.3 min (spin-polarised, 17 steps) on 16 vCPUs, summing to 87 min.", "r²SCAN single point, 44 runs: from 23 s (30 atoms, 54 k-points) to 2.4 min (60 atoms, 8 k-points, spin-polarised) on 16 vCPUs, summing to 47 min.", "r²SCAN single point (30 atoms, 16 k-points): 28 s on 4 vCPUs (Intel Xeon).", "r²SCAN single point, 9 runs (60 atoms, 8 k-points, spin-polarised): 2.0 to 16 min each on 16 vCPUs (Intel Xeon), summing to 45 min.", "r²SCAN relaxation in a fixed cell, 2 runs (60 atoms, 8 k-points, spin-polarised): 20 min (16 steps) and 37 min (19 steps) on 16 vCPUs (Intel Xeon).", "Together these used 63 vCPU-hours.", "Its runs, timed or not, include those on the perfect crystal."]}}